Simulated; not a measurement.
{"formula": "MgMn4Pd15", "space_group": "P4/mmm", "property": "magnetocrystalline anisotropy and orbital moments", "method": {"name": "r²SCAN with spin–orbit coupling, in the projected form, by second variation, summed by tetrahedra", "program": "dft", "known_error": "On 20 ferromagnetic metals in our tests, given their measured structures and orders, it had the measured easy direction for 16 and the anisotropy constant within a factor of two for 10, but another order can reverse its sign. r²SCAN has no unique form for spins that can tilt. On 60 random magnets with small cells, in the DFT code but with smearing, older PAW data and coarser k-meshes, the spin–orbit part in its multicollinear form, which we trust less, differed from the projected form's by a median of 21%, and had the other sign for 6. In the projected form, second variation came within 10% of self-consistent runs for 56 of the 58 of those that had both."}, "notes": ["The anisotropy is for 0 K, and includes the dipolar energy. We haven't tested the orbital moments against measurements.", "The remaining notes are on the crystal's structure and ground state.", "r²SCAN can give a metal moments that are too large, or that the real one lacks, and can choose the wrong order."], "structure": {"cell": {"a": 3.905, "c": 19.561}, "sites": [["Mg", "1a", 0, 0, 0], ["Mn", "2g", 0, 0, 0.2009], ["Mn", "2g", 0, 0, 0.4004], ["Pd", "1c", 0.5, 0.5, 0], ["Pd", "2e", 0, 0.5, 0.5], ["Pd", "2h", 0.5, 0.5, 0.2013], ["Pd", "2h", 0.5, 0.5, 0.4004], ["Pd", "4i", 0, 0.5, 0.1018], ["Pd", "4i", 0, 0.5, 0.3008]], "relaxed_in": "r²SCAN", "starting_structure": "a guess, made by putting other elements into another crystal's structure, and relaxing or resizing it with learned potentials"}, "values": {"anisotropy_constant_MJ_per_m3": -0.25, "anisotropy_energy_meV_per_magnetic_atom": -0.12, "easy_plane_at_right_angles_to": "c", "direction_is_clear_of_the_k_point_error": true, "orbital_moments_μB": {"spins along c": {"Mn1": 0.013, "Mn2": 0.014, "Pd3": 0.016, "Pd4": 0.011, "Pd5": 0.01, "Pd6": 0.019}, "spins along a": {"Mn1": 0.013, "Mn2": 0.014, "Pd3": 0.02, "Pd4": 0.012, "Pd5": 0.01, "Pd6": 0.017}}}, "ground_state": {"method": "r²SCAN", "program": "dft", "energy_above_hull_meV_per_atom": 2, "magnetic_order": "antiferromagnetic"}, "notes_on_the_results": {"notes": ["In the calculated order, spins are opposed in 1/5 of the Mn2–Mn2 pairs at 3.90 Å and in none of the Mn1–Mn1 pairs at 3.91 Å. An element's sites are numbered as they come in the structure. The real crystal's pattern can be another.", "Spin–orbit coupling is added to the collinear state by second variation. In r²SCAN the spin moments within atomic spheres are Mn1 ±4.18, Mn2 ±4.19, Pd3 ±0.25, Pd4 ±0.18, Pd5 ±0.13, Pd6 ±0.24 μB.", "The spins lie in the plane at right angles to c. Along c they cost 0.118 meV per magnetic atom more, so K = −0.253 MJ/m³, to within about 0.018 from the k-points and how they are summed.", "In meV per magnetic atom, the energy along a less that along c is made of +0.017 from spin–orbit coupling in second variation with smearing, +0.000 from removing the smearing and −0.135 from the dipolar fields between the atoms (without a sample's shape). Half the change in each element's spin–orbit energy is Mg +0.000, Mn +0.000, Pd +0.021. That splits what two elements cause together equally between them, and would add up to the first part if second order were exact.", "Orbital moments are means over a site's atoms, projected on orthogonalised (Löwdin) atomic orbitals, in second variation, and positive where parallel to the atom's spin.", "The dipolar part is summed over the spin density of the run without spin–orbit coupling. It leaves out each atom's field on itself, taking an atom to be all the points that lie nearest to it.", "In its projected form, r²SCAN sees the spin density only along the direction that is being tested, so a tilt of the spins away from that direction has no exchange field.", "The finest k-mesh has 1,296 points. The directions' energies are summed on it by tetrahedra, which have no smearing but converge more slowly with the k-mesh. The density, the spin and orbital moments and the elements' shares have a Gaussian smearing of 0.1 eV. The PAW data and the cutoff, of 528 eV, are the defaults of the DFT code."]}, "run_times": {"this_property": ["r²SCAN single point (20 atoms, 162 k-points, spin-polarised): 1.8 min on 8 vCPUs (Intel Xeon).", "NumPy and SciPy, dipolar sum over the spin density: 18 s on 8 vCPUs (Intel Xeon).", "r²SCAN single point with force-theorem magnetic anisotropy, continued from the converged state, 2 runs (20 atoms, 162 k-points, spin-polarised): 4.9 min and 20 min (1,296-point k-mesh for the non-self-consistent bands) on 8 vCPUs (Intel Xeon).", "Together these used 3.6 vCPU-hours."]}}